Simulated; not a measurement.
{"series": "Pairs of a vacancy of O with a defect on a site of Sc in bixbyite Sc2O3, at the charge 0", "what_changes": "the partner", "about": "These values are gathered from the members' own records, and the series may have further members that aren't given here. A pair of members is compared in the methods that have both. The methods disagree on it if two put it in opposite orders, each by more than any stated margin, and it's otherwise too close to tell if one is within that margin. Signs are counted likewise. A percentage is null where the mean size is within the margin. Agreement between methods doesn't show that they're right.", "quantities": [{"quantity": "the relaxation volume, in Å³", "methods_and_checks": ["Plane-wave PAW DFT, from supercells' stresses, with each method on its own lattice. Against measurements, and as a share of their mean size, HSE06 missed the volumes of 12 dopants in Si, Ge, GaAs and diamond by 20% on average, the pressure shifts of 16 levels in Si, Ge, GaAs and InP by 19%, and the traceless dipoles of 6 defects in Si and diamond by 26%, with every clear sign right. Most of those levels' shifts are largely the band's own. No other host was checked, and so no oxide or nitride."], "members": [{"member": "Al on a site of Sc", "HSE06": -7.6, "DD-r²SCAN": -7.7, "r²SCAN": -7.5}, {"member": "Mg on a site of Sc", "HSE06": -1.3, "DD-r²SCAN": -1.6, "r²SCAN": -1.5}, {"member": "Zr on a site of Sc", "HSE06": 1.8, "DD-r²SCAN": 1.9, "r²SCAN": 2.1}], "agreement": {"margin": 0.7, "all methods": {"on_each_member's_sign": {"agree": 3, "disagree": 0}, "on_each_pair's_order": {"agree": 3, "disagree": 0}}, "DD-r²SCAN against HSE06": {"on_each_member's_sign": {"agree": 3, "disagree": 0}, "on_each_pair's_order": {"agree": 3, "disagree": 0}, "mean_difference": -0.1, "mean_absolute_difference_as_percent_of_the_mean_size": 4.7, "mean_absolute_difference_in_changes_between_members_as_percent_of_their_mean_size": 4.3}, "r²SCAN against HSE06": {"on_each_member's_sign": {"agree": 3, "disagree": 0}, "on_each_pair's_order": {"agree": 3, "disagree": 0}, "mean_difference": 0.0667, "mean_absolute_difference_as_percent_of_the_mean_size": 5.6, "mean_absolute_difference_in_changes_between_members_as_percent_of_their_mean_size": 5.3}}}]}